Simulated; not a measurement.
{"property": "segregation of a dopant, solute or vacancy to a planar fault", "host": "ZnTe", "host_structure": "zinc-blende", "fault": "coherent twin boundary on (1 1 1)", "guest": "I on a site of Te, at a charge of +1", "series": ["Guests on sites of Te at the coherent twin boundary on (1 1 1) in zinc-blende ZnTe"], "definition": "A segregation energy is that of the cell with the guest at a site, less that with it at the reference, 8.4 Å from the fault's middle. A negative one means that the fault binds the guest. The twin is a rotated one, which keeps the crystal's polarity. The cell has a uniform background of opposite charge, and no free carriers. The record is for this charge alone, which needn't be the stable one. The fault is polar: in r²SCAN an electron's potential energy steps by −0.009 eV across it, as the height rises towards the cation face. So a positive guest lies 0.009 eV higher anywhere above the fault, until free carriers screen the step. Its energies are shifted to count from the crystal on the other side, with the repeated cell's own field taken out. Every method takes r²SCAN's step, so they agree more than they otherwise would.", "method": "r²SCAN, with plane waves and PAW, in a fixed periodic cell of 240 sites, in which the faults lie 18 Å apart and the guest 15.0 Å from its images. The learned potential PET-MAD, which knows no charge, relaxed 20 starts, with the guest or its neighbours pushed off each site. r²SCAN relaxed every atom, from each ideal site, shaken and without symmetry. The plane waves faded out smoothly about a cutoff of 390 eV, with Gaussian smearing of 0.01 eV, and energies are taken to zero width. The k-mesh was 2×2×1, shifted off Γ. The DFT code's search for lower electronic states ran on each final structure, and included magnetic ones. HSE06 and PBEsol repeated the main sites as single points on r²SCAN's structures, at 300 and 300 eV. The structures were scaled by 0.992 for PBEsol, which brings the pure host to that functional's own volume. There is no spin–orbit coupling, and no vibration or temperature. Neighbours are listed out to 3.23 Å, or to 1.22 times the nearest one's distance if that is more.", "known_errors": "No segregation energy has been checked against a measurement. Wider or longer cells moved ten guests' energies by 0.003 eV (3%) on average, and at most by 0.019. A search with about three times the starts, and harder shakes, changed one of 32 cases drawn at random by over 0.01 eV: an interstitial H, by 0.08. None of those guests had a lone pair.", "segregation_energy_on_the_site_nearest_the_fault's_middle_eV": {"r2SCAN": -0.013, "HSE06": -0.009, "PBEsol": -0.012}, "agreement": "A method is within 0.01 of zero, so the sign is unsure. They span 0.004, or 35% of their mean size.", "sites": [{"height_ang": 1.33, "segregation_energy_eV": {"r2SCAN": -0.013, "HSE06": -0.009, "PBEsol": -0.012}, "r2SCAN": {"without_the_guest": {"stacking": "hexagonal", "neighbours_ang": "3 Zn at 2.649, 1 Zn at 2.657", "bader_charge_e": -0.61}, "neighbours_ang": "1 Zn at 2.886, 2 Zn at 2.893, 1 Zn at 2.906", "move_off_the_site_ang": 0.0, "bader_charge_e": -0.48, "gap_on_a_mesh_that_misses_the_band_edges_eV": 2.23}}, {"height_ang": -2.22, "segregation_energy_eV": {"r2SCAN": -0.004, "HSE06": -0.002, "PBEsol": -0.004}, "r2SCAN": {"without_the_guest": {"stacking": "cubic", "neighbours_ang": "4 Zn at 2.648", "bader_charge_e": -0.61}, "neighbours_ang": "3 Zn at 2.890, 1 Zn at 2.895", "move_off_the_site_ang": 0.0, "bader_charge_e": -0.48, "gap_on_a_mesh_that_misses_the_band_edges_eV": 2.23}}, {"height_ang": 4.86, "segregation_energy_eV": {"r2SCAN": 0.011}, "r2SCAN": {"without_the_guest": {"stacking": "cubic", "neighbours_ang": "4 Zn at 2.647", "bader_charge_e": -0.61}, "neighbours_ang": "4 Zn at 2.889", "move_off_the_site_ang": 0.0, "bader_charge_e": -0.48, "gap_on_a_mesh_that_misses_the_band_edges_eV": 2.23}}, {"height_ang": -5.75, "segregation_energy_eV": {"r2SCAN": 0.0}, "r2SCAN": {"without_the_guest": {"stacking": "cubic", "neighbours_ang": "4 Zn at 2.648", "bader_charge_e": -0.61}, "neighbours_ang": "3 Zn at 2.889, 1 Zn at 2.894", "move_off_the_site_ang": 0.0, "bader_charge_e": -0.48, "gap_on_a_mesh_that_misses_the_band_edges_eV": 2.22}}, {"height_ang": 8.39, "role": "the reference", "stands_at_eV": 0.009, "r2SCAN": {"without_the_guest": {"stacking": "cubic", "neighbours_ang": "4 Zn at 2.648", "bader_charge_e": -0.61}, "neighbours_ang": "3 Zn at 2.888, 1 Zn at 2.895", "move_off_the_site_ang": 0.0, "bader_charge_e": -0.48, "gap_on_a_mesh_that_misses_the_band_edges_eV": 2.23}}], "clean_fault_r2SCAN": {"energy_mJ_per_m2": 10.8, "expansion_along_the_normal_ang": 0.017, "volume_for_each_site_ang3": 28.6}, "perfect_crystal_r2SCAN": {"space_group": "F-43m (216)", "unstrained_cell_to_which_the_indices_refer": {"a_ang": 6.114, "b_ang": 6.114, "c_ang": 6.114, "alpha": 90.0, "beta": 90.0, "gamma": 90.0}, "bulk_modulus_at_fixed_shape_and_sites_GPa": 50, "unstrained_gap_eV": 1.8}, "structures_r2SCAN": {"about": "The atoms are those nearest the guest, in Å from it, with z along the fault's normal.", "cell_ang": [[12.97, -7.488, 0.0], [0.0, 14.977, 0.0], [0.0, 0.0, 35.335]], "at_a_height_of_1.33_ang": ["I 0.000 0.000 0.000", "Zn -2.354 1.360 0.966", "Zn 2.359 1.363 0.968", "Zn 0.000 -2.728 0.969", "Zn 0.000 0.001 -2.906", "Te -4.342 -0.018 -0.013", "Te 4.343 -0.018 -0.013", "Te -2.156 3.770 -0.013", "Te 2.156 3.771 -0.013", "Te -2.188 -3.752 -0.013", "Te 2.188 -3.752 -0.013", "Te -2.158 1.246 3.560", "Te 2.159 1.246 3.560", "Te 0.001 -2.492 3.561", "Te 0.000 -2.524 -3.555", "Te 2.186 1.262 -3.555", "Te -2.186 1.262 -3.555"], "at_the_reference": ["I 0.000 0.000 0.000", "Zn 2.356 1.361 0.969", "Zn -2.356 1.360 0.969", "Zn 0.000 -2.722 0.969", "Zn 0.000 0.000 -2.895", "Te 2.158 3.769 -0.013", "Te 4.343 -0.015 -0.012", "Te -2.185 -3.753 -0.012", "Te 2.185 -3.753 -0.013", "Te -4.343 -0.016 -0.012", "Te -2.158 3.769 -0.013", "Te 2.157 1.245 3.562", "Te 0.000 -2.492 3.562", "Te -2.158 1.245 3.561", "Te -2.185 -1.262 -3.541", "Te 2.186 -1.262 -3.541", "Te 0.000 2.524 -3.541"]}, "run_times": ["r²SCAN relaxation of the perfect crystal, in the DFT code (2 atoms): 9 s on 8 vCPUs (AMD EPYC).", "r²SCAN relaxation of a fault, with single points of it and of the perfect crystal, in the DFT code, 2 runs (20 to 40 atoms): 104 to 826 s each on 16 vCPUs (Intel Xeon).", "a search of a guest's sites and forms on the learned potential PET-MAD (240 atoms): 67 s on 16 vCPUs (Intel Xeon).", "r²SCAN runs of the wide cell without a guest, in the DFT code, 2 runs (240 atoms): 60 to 395 s each on 16 vCPUs (AMD EPYC).", "r²SCAN relaxation and single point of a guest at one site, in the DFT code, 4 runs (240 atoms): 679 to 2,745 s each on 16 vCPUs (AMD EPYC, Intel Xeon, Intel Xeon 6975P-C).", "r²SCAN relaxation and single point of a guest at one site, in the DFT code (240 atoms): 32 s on one H100.", "HSE06 single points on r²SCAN's structures, in the DFT code (240 atoms): 142 s on one H100.", "PBEsol search for the perfect crystal's volume, in the DFT code (2 atoms): 5 s on 8 vCPUs (AMD EPYC).", "PBEsol single points on r²SCAN's structures, in the DFT code, 3 runs (240 atoms): 299 to 467 s each on 16 vCPUs (AMD EPYC, AMD EPYC 9755, Intel Xeon)."]}